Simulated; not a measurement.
{"formula": "Ca10(PO4)6Te", "space_group": "P-3", "property": "effective masses", "method": {"name": "r²SCAN without spin–orbit coupling or phonons, as the bare bands' conductivity masses, averaged over each edge's carriers at 300 K", "program": "The DFT code and BoltzTraP2 26.3.1", "known_error": "We have no test on bands as narrow as its holes', whose masses depend strongly on the functional, and whose real carriers often hop as small polarons, while in our tests the electrons' masses of 12 semiconductors were 8% off HSE06's."}, "notes": ["A carrier's mass is the harmonic mean over directions.", "The distance to the next band is the least at one k-point, among the states within 0.1 eV of the edge.", "Spin–orbit coupling on its heavy atoms can change the masses markedly.", "Values are capped at 50 mₑ. A heavier mass is only rough, and the interpolation's noise can make it far too light.", "The remaining notes are on the crystal's structure and ground state.", "The gap in r²SCAN is typically 20 to 30% too narrow, by our tests.", "With spin–orbit coupling a gap in r²SCAN is usually too narrow, so it needn't be nearer the real one than the gap without."], "caution": "The crystal's structure or ground state is in some doubt; see the notes after the results.", "values": {"electron_mass_mₑ": 0.98, "electron_masses_by_direction_mₑ": {"in the ab plane": 1.9, "along c": 0.51}, "electron_density_of_states_mass_mₑ": 1.1, "effective_density_of_conduction_states_at_300_K_per_cm3": 2.7e+19, "conduction_bottom_at": "Γ", "distance_to_the_next_conduction_band_eV": 1.06, "hole_mass_mₑ": 13, "hole_masses_by_direction_mₑ": {"in the ab plane": 9.5, "along c": "over 50"}, "hole_density_of_states_mass_mₑ": 15, "effective_density_of_valence_states_at_300_K_per_cm3": 1.5e+21, "valence_top_at": "A", "distance_to_the_next_valence_band_eV": 0.0}, "structure": {"cell": {"a": 9.58, "c": 6.847}, "sites": [["Ca", "2d", "1/3", "2/3", 0.0098], ["Ca", "2d", "1/3", "2/3", 0.5187], ["Ca", "6g", 0.0176, 0.273, 0.7398], ["P", "6g", 0.0302, 0.4024, 0.2476], ["O", "6g", 0.0735, 0.3096, 0.3977], ["O", "6g", 0.0965, 0.3964, 0.0461], ["O", "6g", 0.1171, 0.5838, 0.3031], ["O", "6g", 0.1548, 0.6706, 0.7523], ["Te", "1a", 0, 0, 0]], "relaxed_in": "r²SCAN", "starting_structure": "a guess, made by putting other elements into another crystal's structure, and relaxing or resizing it with learned potentials"}, "ground_state": {"method": "r²SCAN", "program": "dft", "energy_above_hull_meV_per_atom": 0, "magnetic_order": "none"}, "notes_on_the_results": {"notes": ["Holes, whose edge lies at A: 9.52 mₑ in the ab plane and 55 along c, with a harmonic mean of 13.1. Their density-of-states mass, with all bands and valleys, is 15.1 mₑ. Two bands meet at the edge, to within 5 meV.", "The remaining notes are on the crystal's structure and ground state.", "The ground state's band edges weren't searched for again with spin–orbit coupling, so its gap with that may be too wide."]}, "run_times": {"this_property": ["r²SCAN single point with band energies, 5 runs (41 atoms, 24 k-points): from 17 s (bands at 20 k-points) to 73 s (bands at 320 k-points) on 16 vCPUs, summing to 4.7 min.", "r²SCAN single point with band energies (41 atoms, 24 k-points, bands at 1 k-point): 19 s on 4 vCPUs (AMD EPYC).", "BoltzTraP2, band interpolation and Boltzmann transport (41 atoms, 3 bands, 390 irreducible k-points): 2 s on 4 vCPUs (AMD EPYC).", "Together these used 76 vCPU-minutes."]}}